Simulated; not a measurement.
{"property": "segregation of a dopant, solute or vacancy to a planar fault", "host": "InN", "host_structure": "wurtzite", "fault": "inversion domain boundary of the type IDB* on (1 0 -1 0)", "guest": "Ge on a site of In, at a charge of +1", "series": ["Guests on sites of In at the inversion domain boundary of the type IDB* on (1 0 -1 0) in wurtzite InN"], "definition": "A segregation energy is that of the cell with the guest at a site, less that with it at the reference, 8.2 Å from the fault's middle. A negative one means that the fault binds the guest. The two elements change places across the boundary, and one side is shifted by c/2, so that as built no like atoms bond. The cell has a uniform background of opposite charge, and no free carriers. The record is for this charge alone, which needn't be the stable one.", "method": "r²SCAN, with plane waves and PAW, in a fixed periodic cell of 288 sites, in which the faults lie 18 Å apart and the guest 10.6 Å from its images. The learned potential PET-MAD, which knows no charge, relaxed 24 starts, with the guest or its neighbours pushed off each site. r²SCAN relaxed every atom, from each ideal site, shaken and without symmetry. The plane waves faded out smoothly about a cutoff of 510 eV, with Gaussian smearing of 0.01 eV, and energies are taken to zero width. The k-mesh was 2×2×1, shifted off Γ. The DFT code's search for lower electronic states ran on each final structure, and included magnetic ones. HSE06 and PBEsol repeated the main sites as single points on r²SCAN's structures, at 480 and 480 eV. The structures were scaled by 0.998 for PBEsol, which brings the pure host to that functional's own volume. There is no spin–orbit coupling, and no vibration or temperature. Neighbours are listed out to 2.64 Å, or to 1.22 times the nearest one's distance if that is more.", "known_errors": "No segregation energy has been checked against a measurement. Wider or longer cells moved ten guests' energies by 0.003 eV (3%) on average, and at most by 0.019. A search with about three times the starts, and harder shakes, changed one of 32 cases drawn at random by over 0.01 eV: an interstitial H, by 0.08. None of those guests had a lone pair.", "segregation_energy_on_the_site_nearest_the_fault's_middle_eV": {"r2SCAN": -0.02, "HSE06": -0.035, "PBEsol": -0.013}, "agreement": "The methods agree on the sign. They span 0.022, or 97% of their mean size.", "lowest_site_near_the_fault": {"height_ang": -2.07, "segregation_energy_eV": {"r2SCAN": -0.17, "HSE06": -0.168, "PBEsol": -0.163}}, "sites": [{"height_ang": -1.08, "segregation_energy_eV": {"r2SCAN": -0.02, "HSE06": -0.035, "PBEsol": -0.013}, "r2SCAN": {"without_the_guest": {"neighbours_ang": "2 N at 2.145, 1 N at 2.161, 1 N at 2.207", "bader_charge_e": 1.55}, "neighbours_ang": "3 N at 1.908, 1 N at 1.915", "move_off_the_site_ang": 0.09, "bader_charge_e": 2.02, "gap_on_a_mesh_that_misses_the_band_edges_eV": 1.09}}, {"height_ang": -2.07, "segregation_energy_eV": {"r2SCAN": -0.17, "HSE06": -0.168, "PBEsol": -0.163}, "r2SCAN": {"without_the_guest": {"neighbours_ang": "2 N at 2.141, 2 N at 2.167", "bader_charge_e": 1.56}, "neighbours_ang": "2 N at 1.900, 2 N at 1.913", "move_off_the_site_ang": 0.01, "bader_charge_e": 2.03, "gap_on_a_mesh_that_misses_the_band_edges_eV": 1.09}}, {"height_ang": -4.13, "segregation_energy_eV": {"r2SCAN": 0.016}, "r2SCAN": {"without_the_guest": {"neighbours_ang": "2 N at 2.159, 2 N at 2.167", "bader_charge_e": 1.55}, "neighbours_ang": "4 N at 1.912", "move_off_the_site_ang": 0.02, "bader_charge_e": 2.02, "gap_on_a_mesh_that_misses_the_band_edges_eV": 1.09}}, {"height_ang": -5.15, "segregation_energy_eV": {"r2SCAN": -0.015}, "r2SCAN": {"without_the_guest": {"neighbours_ang": "3 N at 2.161, 1 N at 2.171", "bader_charge_e": 1.55}, "neighbours_ang": "1 N at 1.909, 3 N at 1.914", "move_off_the_site_ang": 0.01, "bader_charge_e": 2.02, "gap_on_a_mesh_that_misses_the_band_edges_eV": 1.1}}, {"height_ang": -7.2, "segregation_energy_eV": {"r2SCAN": 0.006}, "r2SCAN": {"without_the_guest": {"neighbours_ang": "3 N at 2.162, 1 N at 2.170", "bader_charge_e": 1.55}, "neighbours_ang": "1 N at 1.909, 3 N at 1.915", "move_off_the_site_ang": 0.02, "bader_charge_e": 2.02, "gap_on_a_mesh_that_misses_the_band_edges_eV": 1.11}}, {"height_ang": -8.22, "role": "the reference", "stands_at_eV": 0.0, "r2SCAN": {"without_the_guest": {"neighbours_ang": "3 N at 2.161, 1 N at 2.171", "bader_charge_e": 1.55}, "neighbours_ang": "1 N at 1.908, 3 N at 1.915", "move_off_the_site_ang": 0.02, "bader_charge_e": 2.02, "gap_on_a_mesh_that_misses_the_band_edges_eV": 1.12}}], "clean_fault_r2SCAN": {"energy_mJ_per_m2": 209, "expansion_along_the_normal_ang": 0.058, "volume_for_each_site_ang3": 15.64}, "perfect_crystal_r2SCAN": {"space_group": "P6_3mc (186)", "unstrained_cell_to_which_the_indices_refer": {"a_ang": 3.548, "b_ang": 3.548, "c_ang": 5.722, "alpha": 90.0, "beta": 90.0, "gamma": 120.0}, "bulk_modulus_at_fixed_shape_and_sites_GPa": 140, "unstrained_gap_eV": 0.08}, "structures_r2SCAN": {"about": "The atoms are those nearest the guest, in Å from it, with z along the fault's normal.", "cell_ang": [[10.643, 0.0, 0.0], [0.0, 11.444, 0.0], [0.0, 0.0, 36.984]], "at_a_height_of_-1.08_ang": ["Ge 0.000 0.000 0.000", "N -1.564 0.662 -0.866", "N 1.564 0.662 -0.866", "N 0.000 0.139 1.905", "N 0.000 -1.914 -0.065", "In -0.001 -2.104 2.127", "In -1.781 -2.774 -1.003", "In 1.781 -2.774 -1.003", "In -1.735 0.038 -3.020", "In 1.736 0.038 -3.020", "In -1.732 2.883 -0.943", "In 1.732 2.883 -0.943", "In 3.523 0.081 0.005", "In -3.523 0.081 0.005", "N 0.000 3.628 0.029", "In -1.764 0.764 3.084", "In 1.763 0.764 3.084"], "at_the_reference": ["Ge 0.000 0.000 0.000", "N 0.000 0.623 -1.804", "N 0.000 -1.914 0.003", "N 1.573 0.621 0.899", "N -1.573 0.621 0.899", "In 1.767 -2.803 1.017", "In 0.000 -2.805 -2.036", "In -1.767 -2.803 1.017", "In 1.742 2.847 1.004", "In -1.742 2.847 1.004", "In 0.000 2.849 -2.009", "In 1.772 0.004 -3.017", "In -1.772 0.004 -3.017", "In 1.736 0.006 3.046", "In -1.736 0.006 3.046", "In 3.526 0.005 -0.014", "In -3.526 0.005 -0.014", "N 0.000 3.591 0.002"]}, "run_times": ["r²SCAN relaxation of the perfect crystal, in the DFT code (4 atoms): 14 s on 8 vCPUs (AMD EPYC).", "a search of a boundary's structures on the learned potential PET-MAD (48 atoms): 53 s on 16 vCPUs (AMD EPYC).", "r²SCAN relaxation of a fault, with single points of it and of the perfect crystal, in the DFT code (48 atoms): 321 s on 16 vCPUs (AMD EPYC).", "a search of a guest's sites and forms on the learned potential PET-MAD (288 atoms): 134 s on 16 vCPUs (Intel Xeon).", "r²SCAN runs of the wide cell without a guest, in the DFT code, 2 runs (288 atoms): 47 to 540 s each on 16 vCPUs (Intel Xeon).", "r²SCAN relaxation and single point of a guest at one site, in the DFT code, 6 runs (288 atoms): 1,080 to 4,756 s each on 16 vCPUs (AMD EPYC, Intel Xeon).", "HSE06 single points on r²SCAN's structures, in the DFT code (288 atoms): 144 s on one H100.", "PBEsol search for the perfect crystal's volume, in the DFT code (4 atoms): 5 s on 8 vCPUs (AMD EPYC).", "PBEsol single points on r²SCAN's structures, in the DFT code, 3 runs (288 atoms): 609 to 2,270 s each on 16 vCPUs (AMD EPYC, Intel Xeon)."]}